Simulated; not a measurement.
{"formula": "SrFeN2", "space_group": "P2_1/c", "property": "plasma frequency and Fermi velocity", "method": {"name": "r²SCAN", "program": "The DFT code and BoltzTraP2 26.3.1", "known_error": "In our tests on 28 metals, its plasma frequencies missed the measured ones by 13% in the median and were mostly too high, most of all in the magnets Fe and FeSn, at 1.7 and 2.6 times the measured."}, "notes": ["BoltzTraP2 interpolated the bands from 686 irreducible k-points. The sums over the Fermi surface are at 300 K, without spin–orbit coupling. The plasma frequency is Drude's, unscreened. All electrons are taken to have one mean free path λ, which isn't calculated. Correlations that make electrons heavier are left out.", "These are the figures of the magnetic order that is given, and can change much with that order.", "The remaining notes are on the crystal's structure and ground state.", "r²SCAN can give a metal moments that are too large, or that the real one lacks, and can choose the wrong order."], "caution": "Some of these results are doubtful; see the notes after them.", "values": {"plasma_frequency_eV": 1.02, "rms_fermi_velocity_1e5_m_per_s": 1.6, "resistivity_times_mean_free_path_1e-16_ohm_m2": 81.6, "lowest_plasma_frequency_eV": 0.31, "highest_plasma_frequency_eV": 1.27, "resistivity_times_mean_free_path_along_best_axis_1e-16_ohm_m2": 56.4, "resistivity_times_mean_free_path_along_worst_axis_1e-16_ohm_m2": 598, "spin_polarisation_of_current_percent": -17}, "structure": {"cell": {"a": 5.918, "b": 7.936, "c": 5.48, "beta": 114.99}, "sites": [["Sr", "4e", 0.1743, 0.093, 0.3382], ["Fe", "4e", 0.4075, 0.6346, 0.4064], ["N", "4e", 0.2598, 0.0729, 0.9049], ["N", "4e", 0.3343, 0.6907, 0.0651]], "relaxed_in": "r²SCAN", "starting_structure": "a guess, made by putting other elements into another crystal's structure, and relaxing or resizing it with learned potentials"}, "ground_state": {"method": "r²SCAN", "program": "dft", "energy_above_hull_meV_per_atom": 40, "magnetic_order": "ferrimagnetic"}, "notes_on_the_results": {"notes": ["The plasma frequency is 1.27 eV along c, 1.20 along b and 0.31 normal to the bc plane, with a root mean square of 1.02.", "The resistivity times λ is 56.4 × 10⁻¹⁶ Ω m² along b, 57.5 at 2° from c and 598 at 2° from the normal to the bc plane, with a harmonic mean of 81.6.", "The mean plasma frequency is 0.66 eV for the majority spin and 0.78 eV for the minority spin, which add in squares. In these sums the two spins have 0.15 and 0.08 states per eV and atom, with root-mean-square velocities of 1.27 and 2.10 × 10⁵ m/s. With one relaxation time, the current's spin polarisation is 17%, in favour of the minority spin.", "In this method it has few carriers, whose number rests on a slight overlap of the bands, so these figures are only rough.", "The remaining notes are on the crystal's structure and ground state.", "In its magnetic order, a distortion shifts atoms by up to 0.10 Å, which is averaged out in the structure that is given.", "Without a U, r²SCAN may turn an insulating nitride with moments into a metal: in our tests HSE06 opened a gap of over 0.3 eV in 12 of 40 such metals."]}, "run_times": {"this_property": ["r²SCAN single point with band energies (16 atoms, 400 k-points, bands at 108 k-points, spin-polarised): 7.6 min on 4 vCPUs (Intel Xeon).", "r²SCAN single point with band energies, 5 runs (16 atoms, 400 k-points, spin-polarised): from 83 s (bands at 343 k-points) to 4.6 min (bands at 320 k-points) on 16 vCPUs (Intel Xeon), summing to 14 min.", "BoltzTraP2, band interpolation and Boltzmann transport, 3 runs (16 atoms, 10 bands): from 6 s (686 irreducible k-points) to 7 s (268 irreducible k-points) on 4 vCPUs, summing to 20 s.", "Together these used 4.2 vCPU-hours."]}}